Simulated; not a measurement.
{"material": "I4/mmm Na₄OI₂(001) on Amm2 La₄O₄Se₃(110)", "family": "junctions of semiconductors and insulators", "design": {"substrate": "La4O4Se3", "film": "Na4OI2", "fit": 1}, "method": "One abrupt interface between two stoichiometric slabs in vacuum, at 0 K, with the film strained to the substrate. Indices are on the axes of each space group's standard setting. Each crystal was relaxed beforehand in r²SCAN+rVV10 in VASP. The learned potential PET-MAD ranked its faces and endings, and with D3 chose the arrangement, and but for magnetic metals and some other magnets set the film's thinning and inner displacements and each slab's far face, which DFT holds as they are. r²SCAN+rVV10 in our DFT code (PAW, 480 eV, dipole correction) relaxed up to 6 Å on each side of the interface, and the same atoms of each slab alone, for up to three pairs of endings. The values are those of the pair with the highest work of separation less the cost of its two cuts, which is the potential's less what the bare slabs gain in DFT. Band edges are those of the unstrained bulk crystals in HSE06, plus any spin–orbit shift from r²SCAN in VASP, lined up by the atoms' potentials in each slab's middle, and followed to the interface along any field there.", "check_against_measurements": {"summary": "The valence offsets were compared with published measurements on 103 pairs, whatever face was measured, and the conduction offsets on 40, many of them derived from measured gaps. They were 0.91 and 0.93 eV off (root mean square). Half of the valence offsets were within 0.38 eV, but 19 missed by over 1 eV, and the worst by 3.9 eV. Sorted afterwards, those with a face that is said to be made neutral by a partly filled plane, or with a warning of a field, did no better than predicting no change, and those with a gap of over 6 eV were about 1.2 eV off. The work and the dipole are unchecked. About a fifth of the library was added after this comparison: most of its magnets, ordered alloys and semimetals, every crystal of over 24 atoms, and those with Pr, Nd or a noble gas.", "properties": {"valence offset": {"bar": "missed, with a mean error in a change of 0.92 eV, against a bar of 0.35 and 1.76 for predicting no change", "least_change_taken_as_resolved": "0.95 eV"}, "conduction offset": {"bar": "missed, with a mean error in a change of 0.70 eV, against a bar of 0.35 and 1.42 for predicting no change", "least_change_taken_as_resolved": "0.95 eV"}}}, "known_limit": "Our DFT code often warns that a k-mesh, which is shifted off Γ, lacks the crystal's symmetry. For 107 bulk crystals with that warning, the HSE06 gaps were within 0.1 eV of VASP's. Its effect on the slabs is untested.", "warnings": ["Nothing tests how far the two crystals would react in time, or whether this interface could be grown. Other faces, endings or oxygen contents can give very different values."], "caution": "Some of these results are doubtful; see the notes after them.", "substrate": {"formula": "La4O4Se3", "space_group": "Amm2", "lattice_lengths_A": [8.534, 4.092, 13.157], "face": "(110)", "cells_in_the_ending": 1, "outer_planes_before_relaxing": "LaO, Se at 0.4 Å, La₂O₂Se at 0.9 Å, Se at 1.5 Å (the cut goes through a plane of La₂O₂, and leaves it partly filled, with LaO)", "on_the_relaxed_bare_face": "each element's outermost atom lies at a depth of 0.0 Å for Se, 0.1 Å for O and 0.2 Å for La", "hse06_gap_eV": 2.23, "r2scan_rvv10_gap_without_spin_orbit_coupling_eV": 1.81, "spin_orbit_coupling_included": true, "bare_ionisation_energy_eV": 4.58, "bare_electron_affinity_eV": 2.35}, "film": {"formula": "Na4OI2", "space_group": "I4/mmm", "lattice_lengths_A": [4.601, 4.601, 15.753], "face": "(001)", "cells_in_the_ending": 1, "outer_planes_before_relaxing": "NaI, Na₂O at 2.4 Å", "on_the_relaxed_bare_face": "each element's outermost atom lies at a depth of 0.0 Å for I, 0.3 Å for Na and 2.5 Å for O", "note": "The lattice lengths are the unstrained crystal's, and the bare levels the strained film's.", "hse06_gap_eV": 3.72, "r2scan_rvv10_gap_without_spin_orbit_coupling_eV": 3.06, "spin_orbit_coupling_included": true, "bare_ionisation_energy_eV": 5.44, "bare_electron_affinity_eV": 1.72}, "fit": "6 cells of Na₄OI₂(001) on 1 of La₄O₄Se₃(110), with [010] along [1-10], in 124.5 Å² and 236 atoms; the film is strained by +2.9% and −4.7% in the plane and +0.8% along its normal", "values": {"valence_offset_eV": -0.94, "conduction_offset_eV": 0.55, "work_of_separation_J_per_m2": 0.45, "shortest_distance_across_A": 2.25, "interface_dipole_eV": -0.08, "alignment": "straddling (type I), with the lower conduction edge in La₄O₄Se₃ and the higher valence edge in La₄O₄Se₃"}, "standard_errors": {}, "definitions": {"valence_offset_eV": "The film's valence edge less the substrate's.", "conduction_offset_eV": "The film's conduction edge less the substrate's.", "work_of_separation_J_per_m2": "The energy to part the interface into two relaxed slabs, with the film still strained.", "shortest_distance_across_A": "The shortest distance between an atom of the substrate and one of the film.", "interface_dipole_eV": "How far joining raises the film's levels against the substrate's, from where a common vacuum level puts them."}, "search": ["the learned potential PET-MAD, with D3's dispersion, relaxed 32 placings, and has a work of separation of 0.49 J/m² for this one", "La₄O₄Se₃ ends, before relaxing and in one cell of its face, in LaO, Se at 0.4 Å, La₂O₂Se at 0.9 Å, Se at 1.5 Å (the cut goes through a plane of La₂O₂, and leaves it partly filled, with LaO)", "Na₄OI₂ ends, before relaxing and in one cell of its face, in NaI, Na₂O at 2.4 Å"], "other_endings": [], "bonding": "shortest distance across 2.25 Å (Na–O, the film's atom first); contacts within 1.17 times their covalent radii and 0.7 Å of both atoms' shortest: Na–O 0.8 per nm² at 2.25 Å, Na–Se 1.6 per nm² at 2.82–3.06 Å, I–La 4.0 per nm² at 3.35–3.87 Å, Na–La 1.6 per nm² at 3.40–4.08 Å", "structure": {"cell_A": [[9.465, 0.0, 0.0], [0.0, 13.157, 0.0], [0.0, 0.0, 56.0]], "symbols": "O La Se La La O O Se Se La O O La Se La La O O Se Se La O O La Se La La O O Se Se La O O La Se La La O O Se Se La O O La Se La La O O Se Se La O O La Se La La O O Se Se La O O La Se La La O O Se Se La O O La Se La La O O Se Se La O O La Se La La O O Se Se La O O La Se La La O O Se Se La O I Na Na Na O Na I I Na Na Na O Na I I Na Na Na O Na I I Na Na Na O Na I I Na Na Na O Na I I Na Na Na O Na I I Na Na Na O Na I I Na Na Na O Na I I Na Na Na O Na I I Na Na Na O Na I I Na Na Na O Na I I Na Na Na O Na I I Na Na Na O Na I I Na Na Na O Na I I Na Na Na O Na I I Na Na Na O Na I I Na Na Na O Na I I Na Na Na O Na I", "substrate_atoms": 110, "positions_from_the_learned_potential_A": [[7.81, 1.24, 7.5], [3.29, 2.44, 7.66], [8.0, 4.89, 7.35], [1.1, 6.61, 8.5], [6.4, 0.03, 8.36], [1.55, 1.46, 8.28], [5.75, 8.11, 8.48], [1.88, 10.69, 8.27], [5.86, 4.38, 8.39], [8.92, 2.4, 9.02], [9.07, 7.75, 9.32], [4.27, 1.09, 9.0], [4.16, 9.13, 9.43], [8.41, 11.26, 9.51], [2.22, 13.11, 10.06], [6.93, 6.92, 9.87], [2.3, 7.63, 10.03], [7.05, 1.35, 10.18], [2.72, 4.25, 9.86], [6.17, 11.2, 10.66], [0.5, 9.07, 11.01], [0.47, 1.21, 11.0], [5.06, 7.72, 11.17], [5.14, 2.4, 11.08], [9.19, 4.72, 11.32], [3.24, 6.55, 12.0], [8.02, 0.18, 11.98], [3.27, 1.16, 11.87], [7.98, 8.14, 11.99], [3.3, 10.73, 12.03], [6.94, 4.67, 12.39], [1.44, 2.43, 12.8], [1.4, 7.76, 12.85], [6.03, 1.18, 12.89], [5.98, 9.02, 12.92], [0.55, 11.29, 13.26], [4.16, 13.16, 13.79], [8.89, 6.82, 13.79], [4.16, 7.72, 13.79], [8.89, 1.53, 13.79], [4.16, 4.08, 13.79], [7.77, 11.29, 14.33], [2.34, 9.02, 14.67], [2.28, 1.18, 14.69], [6.92, 7.76, 14.74], [6.86, 2.44, 14.76], [1.43, 4.71, 15.1], [5.04, 6.58, 15.64], [0.31, 0.24, 15.64], [5.04, 1.14, 15.64], [0.31, 8.11, 15.64], [5.04, 10.66, 15.64], [8.65, 4.71, 16.18], [3.22, 2.44, 16.51], [3.17, 7.76, 16.54], [7.8, 1.18, 16.58], [7.75, 9.02, 16.61], [2.32, 11.29, 16.94], [5.93, 13.16, 17.48], [1.19, 6.82, 17.48], [5.93, 7.72, 17.48], [1.19, 1.53, 17.48], [5.93, 4.08, 17.48], [0.07, 11.29, 18.02], [4.11, 9.02, 18.36], [4.05, 1.18, 18.38], [8.69, 7.76, 18.43], [8.63, 2.44, 18.45], [3.2, 4.71, 18.79], [6.81, 6.58, 19.33], [2.08, 0.24, 19.33], [6.81, 1.14, 19.33], [2.08, 8.11, 19.33], [6.81, 10.66, 19.33], [0.96, 4.71, 19.86], [4.97, 2.44, 20.17], [4.94, 7.75, 20.21], [0.09, 1.21, 20.27], [0.07, 9.01, 20.33], [4.04, 11.27, 20.68], [7.7, 13.13, 21.13], [2.95, 6.77, 21.15], [7.72, 7.73, 21.21], [2.95, 1.58, 21.12], [7.63, 4.14, 21.13], [1.81, 11.27, 21.78], [5.85, 8.99, 22.0], [5.89, 1.16, 21.94], [1.05, 7.76, 22.13], [0.94, 2.5, 22.14], [4.75, 4.6, 22.46], [8.72, 6.52, 23.06], [3.96, 0.38, 23.14], [8.62, 1.02, 23.1], [3.93, 7.96, 22.95], [8.5, 10.75, 23.09], [2.56, 4.72, 23.67], [6.72, 2.5, 23.75], [6.7, 7.71, 23.97], [1.84, 1.18, 23.79], [2.03, 8.86, 24.14], [5.62, 11.21, 24.39], [0.4, 13.09, 24.58], [4.72, 6.6, 24.73], [9.42, 7.93, 24.83], [4.98, 1.65, 24.59], [8.91, 4.13, 24.97], [3.41, 11.38, 25.42], [7.7, 9.13, 25.36], [3.29, 7.83, 25.7], [1.29, 5.62, 48.65], [8.39, 7.82, 48.43], [1.3, 7.82, 46.2], [8.38, 5.63, 46.19], [8.39, 7.82, 46.19], [8.39, 7.82, 43.94], [1.29, 5.63, 43.78], [8.39, 7.82, 40.7], [1.29, 5.63, 40.54], [8.39, 5.63, 38.27], [1.29, 7.82, 38.27], [1.29, 5.63, 38.27], [1.29, 5.63, 36.0], [8.39, 7.82, 35.84], [1.29, 5.63, 32.76], [8.39, 7.82, 32.6], [1.32, 7.78, 30.41], [8.48, 5.59, 30.43], [8.42, 7.79, 30.39], [3.63, 3.34, 27.97], [1.41, 5.59, 28.06], [1.29, 1.24, 48.65], [8.39, 3.43, 48.43], [1.3, 3.44, 46.2], [8.38, 1.24, 46.19], [8.39, 3.44, 46.19], [8.39, 3.43, 43.94], [1.29, 1.24, 43.78], [8.39, 3.43, 40.7], [1.29, 1.24, 40.54], [8.39, 1.24, 38.27], [1.29, 3.43, 38.27], [1.29, 1.24, 38.27], [1.29, 1.24, 36.0], [8.39, 3.43, 35.84], [1.29, 1.24, 32.76], [8.39, 3.43, 32.6], [1.3, 3.42, 30.3], [8.35, 1.27, 30.32], [8.4, 3.44, 30.31], [3.76, 12.3, 28.05], [1.17, 1.13, 27.76], [1.29, 10.01, 48.65], [8.39, 12.2, 48.43], [1.3, 12.21, 46.2], [8.38, 10.01, 46.19], [8.39, 12.21, 46.19], [8.39, 12.21, 43.94], [1.29, 10.01, 43.78], [8.39, 12.2, 40.7], [1.29, 10.01, 40.54], [8.39, 10.01, 38.27], [1.29, 12.21, 38.27], [1.29, 10.01, 38.27], [1.29, 10.01, 36.0], [8.39, 12.21, 35.84], [1.29, 10.01, 32.76], [8.39, 12.2, 32.6], [1.27, 12.22, 30.31], [8.38, 9.99, 30.35], [8.38, 12.21, 30.39], [3.47, 7.96, 27.96], [0.77, 10.12, 27.55], [6.02, 5.62, 48.65], [3.66, 7.82, 48.43], [6.03, 7.82, 46.2], [3.65, 5.63, 46.19], [3.66, 7.82, 46.19], [3.66, 7.82, 43.94], [6.02, 5.63, 43.78], [3.66, 7.82, 40.7], [6.02, 5.63, 40.54], [3.66, 5.63, 38.27], [6.02, 7.82, 38.27], [6.02, 5.63, 38.27], [6.02, 5.63, 36.0], [3.66, 7.82, 35.84], [6.02, 5.63, 32.76], [3.66, 7.82, 32.6], [6.01, 7.77, 30.36], [3.63, 5.64, 30.25], [3.63, 7.86, 30.32], [8.47, 3.54, 27.9], [6.01, 5.72, 27.83], [6.02, 1.24, 48.65], [3.66, 3.43, 48.43], [6.03, 3.44, 46.2], [3.65, 1.24, 46.19], [3.66, 3.44, 46.19], [3.66, 3.43, 43.94], [6.02, 1.24, 43.78], [3.66, 3.43, 40.7], [6.02, 1.24, 40.54], [3.66, 1.24, 38.27], [6.02, 3.43, 38.27], [6.02, 1.24, 38.27], [6.02, 1.24, 36.0], [3.66, 3.43, 35.84], [6.02, 1.24, 32.76], [3.66, 3.43, 32.6], [6.04, 3.45, 30.27], [3.69, 1.24, 30.37], [3.67, 3.42, 30.29], [8.17, 12.28, 28.23], [6.08, 1.3, 27.93], [6.02, 10.01, 48.65], [3.66, 12.2, 48.43], [6.03, 12.21, 46.2], [3.65, 10.01, 46.19], [3.66, 12.21, 46.19], [3.66, 12.21, 43.94], [6.02, 10.01, 43.78], [3.66, 12.2, 40.7], [6.02, 10.01, 40.54], [3.66, 10.01, 38.27], [6.02, 12.21, 38.27], [6.02, 10.01, 38.27], [6.02, 10.01, 36.0], [3.66, 12.21, 35.84], [6.02, 10.01, 32.76], [3.66, 12.2, 32.6], [6.01, 12.23, 30.42], [3.69, 10.03, 30.39], [3.63, 12.21, 30.32], [8.57, 7.52, 28.22], [6.05, 9.94, 28.14]], "relaxed_positions_A": [[7.81, 1.24, 7.5], [3.29, 2.44, 7.66], [8.0, 4.89, 7.35], [1.1, 6.61, 8.5], [6.4, 0.03, 8.36], [1.55, 1.46, 8.28], [5.75, 8.11, 8.48], [1.88, 10.69, 8.27], [5.86, 4.38, 8.39], [8.92, 2.4, 9.02], [9.07, 7.75, 9.32], [4.27, 1.09, 9.0], [4.16, 9.13, 9.43], [8.41, 11.26, 9.51], [2.22, 13.11, 10.06], [6.93, 6.92, 9.87], [2.3, 7.63, 10.03], [7.05, 1.35, 10.18], [2.72, 4.25, 9.86], [6.17, 11.2, 10.66], [0.5, 9.07, 11.01], [0.47, 1.21, 11.0], [5.06, 7.72, 11.17], [5.14, 2.4, 11.08], [9.19, 4.72, 11.32], [3.24, 6.55, 12.0], [8.02, 0.18, 11.98], [3.27, 1.16, 11.87], [7.98, 8.14, 11.99], [3.3, 10.73, 12.03], [6.94, 4.67, 12.39], [1.44, 2.43, 12.8], [1.4, 7.76, 12.85], [6.03, 1.18, 12.89], [5.98, 9.02, 12.92], [0.55, 11.29, 13.26], [4.16, 13.16, 13.79], [8.89, 6.82, 13.79], [4.16, 7.72, 13.79], [8.89, 1.53, 13.79], [4.16, 4.08, 13.79], [7.77, 11.29, 14.33], [2.34, 9.02, 14.67], [2.28, 1.18, 14.69], [6.92, 7.76, 14.74], [6.86, 2.44, 14.76], [1.43, 4.71, 15.1], [5.04, 6.58, 15.64], [0.31, 0.24, 15.64], [5.04, 1.14, 15.64], [0.31, 8.11, 15.64], [5.04, 10.66, 15.64], [8.65, 4.71, 16.18], [3.22, 2.44, 16.51], [3.17, 7.76, 16.54], [7.8, 1.18, 16.58], [7.75, 9.02, 16.61], [2.32, 11.29, 16.94], [5.93, 13.16, 17.48], [1.19, 6.82, 17.48], [5.93, 7.72, 17.48], [1.19, 1.53, 17.48], [5.93, 4.08, 17.48], [0.07, 11.29, 18.02], [4.11, 9.02, 18.36], [4.05, 1.18, 18.38], [8.69, 7.76, 18.43], [8.63, 2.44, 18.45], [3.2, 4.71, 18.79], [6.81, 6.58, 19.33], [2.08, 0.24, 19.33], [6.81, 1.14, 19.33], [2.08, 8.11, 19.33], [6.81, 10.66, 19.33], [0.96, 4.71, 19.86], [4.98, 2.43, 20.17], [4.94, 7.74, 20.22], [0.1, 1.2, 20.29], [0.07, 9.0, 20.33], [4.06, 11.27, 20.68], [7.7, 13.15, 21.14], [2.95, 6.77, 21.16], [7.71, 7.71, 21.23], [2.94, 1.59, 21.13], [7.65, 4.12, 21.14], [1.84, 11.27, 21.77], [5.85, 8.98, 22.01], [5.9, 1.17, 21.96], [1.04, 7.76, 22.15], [0.94, 2.49, 22.15], [4.76, 4.6, 22.47], [8.73, 6.53, 23.08], [3.95, 0.4, 23.14], [8.61, 1.02, 23.14], [3.93, 7.97, 22.97], [8.5, 10.73, 23.09], [2.55, 4.71, 23.67], [6.73, 2.51, 23.76], [6.7, 7.69, 24.02], [1.83, 1.15, 23.82], [2.03, 8.87, 24.15], [5.64, 11.24, 24.39], [0.39, 13.1, 24.62], [4.69, 6.6, 24.76], [9.42, 7.95, 24.86], [4.97, 1.7, 24.59], [8.98, 4.1, 24.94], [3.42, 11.4, 25.42], [7.7, 9.13, 25.38], [3.3, 7.86, 25.73], [1.29, 5.62, 48.68], [8.39, 7.82, 48.47], [1.3, 7.82, 46.24], [8.38, 5.63, 46.23], [8.39, 7.82, 46.23], [8.39, 7.82, 43.97], [1.29, 5.62, 43.81], [8.39, 7.82, 40.73], [1.29, 5.62, 40.58], [8.39, 5.62, 38.3], [1.29, 7.82, 38.3], [1.29, 5.62, 38.31], [1.29, 5.62, 36.03], [8.39, 7.82, 35.88], [1.29, 5.62, 32.8], [8.39, 7.82, 32.64], [1.32, 7.79, 30.43], [8.47, 5.59, 30.45], [8.42, 7.79, 30.41], [3.63, 3.34, 27.98], [1.41, 5.6, 28.04], [1.29, 1.24, 48.68], [8.39, 3.43, 48.47], [1.3, 3.43, 46.24], [8.38, 1.24, 46.23], [8.39, 3.43, 46.23], [8.39, 3.43, 43.97], [1.29, 1.24, 43.81], [8.39, 3.43, 40.73], [1.29, 1.24, 40.58], [8.39, 1.24, 38.3], [1.29, 3.43, 38.3], [1.29, 1.24, 38.31], [1.29, 1.24, 36.03], [8.39, 3.43, 35.88], [1.29, 1.24, 32.8], [8.39, 3.43, 32.64], [1.3, 3.42, 30.31], [8.36, 1.26, 30.34], [8.4, 3.44, 30.32], [3.75, 12.3, 28.07], [1.2, 1.14, 27.81], [1.29, 10.01, 48.68], [8.39, 12.2, 48.47], [1.3, 12.21, 46.24], [8.38, 10.01, 46.23], [8.39, 12.2, 46.23], [8.39, 12.2, 43.97], [1.29, 10.01, 43.81], [8.39, 12.2, 40.73], [1.29, 10.01, 40.58], [8.39, 10.01, 38.3], [1.29, 12.2, 38.3], [1.29, 10.01, 38.31], [1.29, 10.01, 36.03], [8.39, 12.2, 35.88], [1.29, 10.01, 32.8], [8.39, 12.2, 32.64], [1.27, 12.22, 30.33], [8.37, 9.99, 30.37], [8.37, 12.2, 30.43], [3.45, 7.97, 27.98], [0.79, 10.12, 27.6], [6.02, 5.62, 48.68], [3.66, 7.82, 48.47], [6.03, 7.82, 46.24], [3.65, 5.63, 46.23], [3.66, 7.82, 46.23], [3.65, 7.82, 43.97], [6.02, 5.62, 43.81], [3.66, 7.82, 40.73], [6.02, 5.62, 40.58], [3.66, 5.62, 38.3], [6.02, 7.82, 38.3], [6.02, 5.62, 38.31], [6.02, 5.62, 36.03], [3.65, 7.82, 35.88], [6.02, 5.62, 32.8], [3.65, 7.82, 32.64], [6.01, 7.77, 30.37], [3.63, 5.63, 30.26], [3.63, 7.85, 30.35], [8.49, 3.53, 27.9], [6.04, 5.71, 27.8], [6.02, 1.24, 48.68], [3.66, 3.43, 48.47], [6.03, 3.43, 46.24], [3.65, 1.24, 46.23], [3.66, 3.43, 46.23], [3.65, 3.43, 43.97], [6.02, 1.24, 43.81], [3.66, 3.43, 40.73], [6.02, 1.24, 40.58], [3.66, 1.24, 38.3], [6.02, 3.43, 38.3], [6.02, 1.24, 38.31], [6.02, 1.24, 36.03], [3.65, 3.43, 35.88], [6.02, 1.24, 32.8], [3.65, 3.43, 32.64], [6.05, 3.44, 30.28], [3.69, 1.24, 30.38], [3.68, 3.42, 30.31], [8.19, 12.27, 28.25], [6.09, 1.27, 27.9], [6.02, 10.01, 48.68], [3.66, 12.2, 48.47], [6.03, 12.21, 46.24], [3.65, 10.01, 46.23], [3.66, 12.2, 46.23], [3.65, 12.2, 43.97], [6.02, 10.01, 43.81], [3.66, 12.2, 40.73], [6.02, 10.01, 40.58], [3.66, 10.01, 38.3], [6.02, 12.2, 38.3], [6.02, 10.01, 38.31], [6.02, 10.01, 36.03], [3.65, 12.2, 35.88], [6.02, 10.01, 32.8], [3.65, 12.2, 32.64], [6.01, 12.24, 30.43], [3.69, 10.03, 30.41], [3.63, 12.21, 30.35], [8.59, 7.53, 28.25], [6.02, 9.96, 28.15]], "largest_force_eV_per_A": 0.051}, "notes_on_the_results": {"warnings": ["La₄O₄Se₃'s bare levels, and so the dipole, are those of its partly filled plane, and may be far from a real surface's. So may the line-up, where the crystals hardly bond."]}, "run_times": ["structure search with the learned potential PET-MAD and D3 (236 atoms): 409 s on 16 vCPUs (AMD EPYC).", "r²SCAN+rVV10 potentials and edges of a bulk crystal in our DFT code, 2 runs (7 to 11 atoms): 6 to 9 s each on 16 vCPUs (AMD EPYC, Intel Xeon).", "HSE06 band edges of a bulk crystal in our DFT code, 2 runs (7 to 11 atoms): 10 to 18 s each on 16 vCPUs (AMD EPYC).", "r²SCAN+rVV10 relaxation of a slab in our DFT code, 3 runs (110 to 236 atoms): 133 to 808 s each on 16 vCPUs (AMD EPYC, Intel Xeon).", "r²SCAN+rVV10 single point of a slab in our DFT code, 3 runs (110 to 236 atoms): 80 to 352 s each on 16 vCPUs (AMD EPYC)."]}